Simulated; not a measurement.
{"material": "Ia-3 Mg₃P₂(100) on P4/nmm SnO(001)", "family": "junctions of semiconductors and insulators", "design": {"substrate": "SnO", "film": "Mg3P2", "fit": 1}, "method": "One abrupt interface between two stoichiometric slabs in vacuum, at 0 K, with the film strained to the substrate. Indices are on the axes of each space group's standard setting. Each crystal was relaxed beforehand in r²SCAN+rVV10 in VASP. The learned potential PET-MAD ranked its faces and endings, and with D3 chose the arrangement, and but for magnetic metals and some other magnets set the film's thinning and inner displacements and each slab's far face, which DFT holds as they are. r²SCAN+rVV10 in our DFT code (PAW, 480 eV, dipole correction) relaxed up to 6 Å on each side of the interface, and the same atoms of each slab alone, for up to three pairs of endings. The values are those of the pair with the highest work of separation less the cost of its two cuts, which is the potential's less what the bare slabs gain in DFT. Band edges are those of the unstrained bulk crystals in HSE06, plus any spin–orbit shift from r²SCAN in VASP, lined up by the atoms' potentials in each slab's middle, and followed to the interface along any field there.", "check_against_measurements": {"summary": "The valence offsets were compared with published measurements on 103 pairs, whatever face was measured, and the conduction offsets on 40, many of them derived from measured gaps. They were 0.91 and 0.93 eV off (root mean square). Half of the valence offsets were within 0.38 eV, but 19 missed by over 1 eV, and the worst by 3.9 eV. Sorted afterwards, those with a face that is said to be made neutral by a partly filled plane, or with a warning of a field, did no better than predicting no change, and those with a gap of over 6 eV were about 1.2 eV off. The work and the dipole are unchecked. About a fifth of the library was added after this comparison: most of its magnets, ordered alloys and semimetals, every crystal of over 24 atoms, and those with Pr, Nd or a noble gas.", "properties": {"valence offset": {"bar": "missed, with a mean error in a change of 0.92 eV, against a bar of 0.35 and 1.76 for predicting no change", "least_change_taken_as_resolved": "0.95 eV"}, "conduction offset": {"bar": "missed, with a mean error in a change of 0.70 eV, against a bar of 0.35 and 1.42 for predicting no change", "least_change_taken_as_resolved": "0.95 eV"}}}, "warnings": ["Only those faces of Mg₃P₂ that have small cells were tried, so it may have one of lower energy.", "Nothing tests how far the two crystals would react in time, or whether this interface could be grown. Other faces, endings or oxygen contents can give very different values."], "caution": "Some of these results are doubtful; see the notes after them.", "substrate": {"formula": "SnO", "space_group": "P4/nmm", "lattice_lengths_A": [3.797, 3.797, 4.771], "face": "(001)", "cells_in_the_ending": 1, "outer_planes_before_relaxing": "Sn, O₂ at 1.2 Å, Sn at 2.3 Å", "on_the_relaxed_bare_face": "each element's outermost atom lies at a depth of 0.0 Å for Sn and 1.2 Å for O", "hse06_gap_eV": 0.24, "r2scan_rvv10_gap_without_spin_orbit_coupling_eV": -0.01, "spin_orbit_coupling_included": true, "bare_ionisation_energy_eV": 4.37, "bare_electron_affinity_eV": 4.13}, "film": {"formula": "Mg3P2", "space_group": "Ia-3", "lattice_lengths_A": [11.969, 11.969, 11.969], "face": "(100)", "cells_in_the_ending": 1, "outer_planes_before_relaxing": "Mg, P₄ at 1.6 Å, Mg₇ at 2.8 Å (the cut goes through a plane of Mg₈, and leaves it partly filled, with Mg)", "on_the_relaxed_bare_face": "each element's outermost atom lies at a depth of 0.0 Å for Mg and 0.8 Å for P", "note": "The lattice lengths are the unstrained crystal's, and the bare levels the strained film's.", "hse06_gap_eV": 2.23, "r2scan_rvv10_gap_without_spin_orbit_coupling_eV": 1.91, "spin_orbit_coupling_included": false, "bare_ionisation_energy_eV": 5.73, "bare_electron_affinity_eV": 3.5}, "fit": "1 cell of Mg₃P₂(100) on 10 of SnO(001), with [010] along [130], in 144.2 Å² and 360 atoms; the film is strained by +0.3% and +0.3% in the plane and −0.2% along its normal", "values": {"valence_offset_eV": -0.95, "conduction_offset_eV": 1.03, "work_of_separation_J_per_m2": 0.38, "shortest_distance_across_A": 1.95, "interface_dipole_eV": 0.41, "alignment": "straddling (type I), with the lower conduction edge in SnO and the higher valence edge in SnO"}, "standard_errors": {}, "definitions": {"valence_offset_eV": "The film's valence edge less the substrate's.", "conduction_offset_eV": "The film's conduction edge less the substrate's.", "work_of_separation_J_per_m2": "The energy to part the interface into two relaxed slabs, with the film still strained.", "shortest_distance_across_A": "The shortest distance between an atom of the substrate and one of the film.", "interface_dipole_eV": "How far joining raises the film's levels against the substrate's, from where a common vacuum level puts them."}, "search": ["the learned potential PET-MAD, with D3's dispersion, relaxed 32 placings of 2 pairs of endings, and has a work of separation of 0.45 J/m² for this one", "SnO ends, before relaxing and in one cell of its face, in Sn, O₂ at 1.2 Å, Sn at 2.3 Å", "Mg₃P₂ ends, before relaxing and in one cell of its face, in Mg, P₄ at 1.6 Å, Mg₇ at 2.8 Å (the cut goes through a plane of Mg₈, and leaves it partly filled, with Mg)"], "other_endings": ["in the same DFT with Mg₃P₂ ending in Mg₂, P₄ at 1.6 Å, Mg₆ at 2.8 Å (the cut goes through a plane of Mg₈, and leaves it partly filled, with Mg₂), which ranks 0.09 J/m² behind: valence offset −0.05 eV, conduction offset +1.94 eV, dipole +0.04 eV and work of separation 0.31 J/m², with a bare ionisation energy of 4.46 eV for Mg₃P₂ and Mg–Sn nearest across (its joined cell's furthest atom, of Mg, moved 0.56 Å; less sure, for charge in r²SCAN's own bands)"], "bonding": "shortest distance across 1.95 Å (Mg–O, the film's atom first); contacts within 1.17 times their covalent radii and 0.7 Å of both atoms' shortest: Mg–O 1.4 per nm² at 1.95–1.98 Å, P–Sn 2.8 per nm² at 2.41–2.86 Å, Mg–Sn 0.7 per nm² at 2.95 Å", "structure": {"cell_A": [[3.797, 11.392, 0.0], [-11.392, 3.797, 0.0], [0.0, 0.0, 61.44]], "symbols": "Sn O O Sn Sn O O Sn Sn O O Sn Sn O O Sn Sn O O Sn Sn O O Sn Sn O O Sn Sn O O Sn Sn O O Sn Sn O O Sn Sn O O Sn Sn O O Sn Sn O O Sn Sn O O Sn Sn O O Sn Sn O O Sn Sn O O Sn Sn O O Sn Sn O O Sn Sn O O Sn Sn O O Sn Sn O O Sn Sn O O Sn Sn O O Sn Sn O O Sn Sn O O Sn Sn O O Sn Sn O O Sn Sn O O Sn Sn O O Sn Sn O O Sn Sn O O Sn Sn O O Sn Sn O O Sn Sn O O Sn Sn O O Sn Sn O O Sn Sn O O Sn Sn O O Sn Sn O O Sn Sn O O Sn Sn O O Sn Sn O O Sn Sn O O Sn Sn O O Sn Sn O O Sn Sn O O Sn Sn O O Sn Sn O O Sn Sn O O Sn Mg P P P P Mg Mg Mg Mg Mg Mg Mg Mg Mg Mg Mg P P P P P P P P Mg Mg Mg Mg Mg Mg Mg Mg Mg Mg Mg Mg P P P P P P P P Mg Mg Mg Mg Mg Mg Mg Mg Mg Mg Mg Mg P P P P P P P P Mg Mg Mg Mg Mg Mg Mg Mg Mg Mg Mg Mg P P P P P P P P Mg Mg Mg Mg Mg Mg Mg Mg Mg Mg Mg Mg P P P P P P P P Mg Mg Mg Mg Mg Mg Mg Mg Mg Mg Mg Mg P P P P P P P P Mg Mg Mg Mg Mg Mg Mg Mg Mg Mg Mg Mg P P P P P P P P Mg Mg Mg Mg Mg Mg Mg Mg Mg Mg Mg P P P P Mg", "substrate_atoms": 200, "positions_from_the_learned_potential_A": [[-7.6, 5.7, 6.54], [-7.6, 3.8, 7.7], [-5.7, 5.7, 7.7], [-5.7, 3.8, 8.85], [-7.59, 5.7, 11.44], [-7.59, 3.8, 12.59], [-5.7, 5.7, 12.59], [-5.7, 3.8, 13.75], [-7.59, 5.7, 16.21], [-7.59, 3.8, 17.36], [-5.7, 5.7, 17.36], [-5.7, 3.8, 18.52], [-7.59, 5.7, 20.98], [-7.59, 3.8, 22.14], [-5.7, 5.7, 22.14], [-5.7, 3.8, 23.29], [-7.59, 5.75, 26.02], [-7.55, 3.84, 27.15], [-5.58, 5.59, 27.24], [-5.64, 3.63, 27.92], [-7.6, 9.5, 6.54], [-7.6, 7.6, 7.7], [-5.7, 9.5, 7.7], [-5.7, 7.6, 8.85], [-7.59, 9.49, 11.44], [-7.59, 7.59, 12.59], [-5.7, 9.49, 12.59], [-5.7, 7.59, 13.75], [-7.59, 9.49, 16.21], [-7.59, 7.59, 17.36], [-5.7, 9.49, 17.36], [-5.7, 7.59, 18.52], [-7.59, 9.49, 20.98], [-7.59, 7.59, 22.14], [-5.7, 9.49, 22.14], [-5.7, 7.59, 23.29], [-7.48, 9.47, 25.98], [-7.47, 7.57, 27.24], [-5.54, 9.44, 27.23], [-5.64, 7.57, 28.35], [-7.6, 13.29, 6.54], [-7.6, 11.4, 7.7], [-5.7, 13.29, 7.7], [-5.7, 11.4, 8.85], [-7.59, 13.29, 11.44], [-7.59, 11.39, 12.59], [-5.7, 13.29, 12.59], [-5.7, 11.39, 13.75], [-7.59, 13.29, 16.21], [-7.59, 11.39, 17.36], [-5.7, 13.29, 17.36], [-5.7, 11.39, 18.52], [-7.59, 13.29, 20.98], [-7.59, 11.39, 22.14], [-5.7, 13.29, 22.14], [-5.7, 11.39, 23.29], [-7.72, 13.29, 26.28], [-7.19, 11.35, 27.04], [-5.68, 13.45, 27.08], [-5.34, 11.45, 28.11], [-3.8, 5.7, 6.54], [-3.8, 3.8, 7.7], [-1.9, 5.7, 7.7], [-1.9, 3.8, 8.85], [-3.8, 5.7, 11.44], [-3.8, 3.8, 12.59], [-1.9, 5.7, 12.59], [-1.9, 3.8, 13.75], [-3.8, 5.7, 16.21], [-3.8, 3.8, 17.36], [-1.9, 5.7, 17.36], [-1.9, 3.8, 18.52], [-3.8, 5.7, 20.98], [-3.8, 3.8, 22.14], [-1.9, 5.7, 22.14], [-1.9, 3.8, 23.29], [-3.72, 5.64, 25.95], [-3.7, 3.74, 27.2], [-1.96, 5.77, 27.31], [-1.87, 3.93, 28.38], [-3.8, 9.5, 6.54], [-3.8, 7.6, 7.7], [-1.9, 9.5, 7.7], [-1.9, 7.6, 8.85], [-3.8, 9.49, 11.44], [-3.8, 7.59, 12.59], [-1.9, 9.49, 12.59], [-1.9, 7.59, 13.75], [-3.8, 9.49, 16.21], [-3.8, 7.59, 17.36], [-1.9, 9.49, 17.36], [-1.9, 7.59, 18.52], [-3.8, 9.49, 20.98], [-3.8, 7.59, 22.14], [-1.9, 9.49, 22.14], [-1.9, 7.59, 23.29], [-3.91, 9.45, 25.73], [-3.86, 7.54, 26.94], [-2.1, 9.59, 26.93], [-2.2, 7.67, 28.25], [-3.8, 13.29, 6.54], [-3.8, 11.4, 7.7], [-5.7, 1.9, 7.7], [-1.9, 11.4, 8.85], [-3.8, 13.29, 11.44], [-3.8, 11.39, 12.59], [-1.9, 13.29, 12.59], [-1.9, 11.39, 13.75], [-3.8, 13.29, 16.21], [-3.8, 11.39, 17.36], [-1.9, 13.29, 17.36], [-1.9, 11.39, 18.52], [-3.8, 13.29, 20.98], [-3.8, 11.39, 22.14], [-1.9, 13.29, 22.14], [-1.9, 11.39, 23.29], [-3.88, 13.4, 25.74], [-4.0, 11.47, 26.55], [-1.86, 13.24, 26.87], [-2.0, 11.37, 28.34], [-0.0, 1.9, 6.54], [-0.01, 0.0, 7.7], [-9.5, 5.7, 7.7], [-9.5, 3.8, 8.85], [-0.0, 1.9, 11.44], [0.0, 0.0, 12.59], [-9.49, 5.7, 12.59], [-9.49, 3.8, 13.75], [-0.0, 1.9, 16.21], [0.0, 0.0, 17.36], [-9.49, 5.7, 17.36], [-9.49, 3.8, 18.52], [-0.0, 1.9, 20.98], [0.0, 0.0, 22.14], [-9.49, 5.7, 22.14], [-9.49, 3.8, 23.29], [-0.05, 1.95, 26.1], [-0.1, 0.07, 27.33], [-9.48, 5.67, 27.17], [-9.44, 3.79, 28.38], [-0.0, 5.7, 6.54], [-0.01, 3.8, 7.7], [1.89, 5.7, 7.7], [-9.5, 7.6, 8.85], [-0.0, 5.7, 11.44], [-0.0, 3.8, 12.59], [1.9, 5.7, 12.59], [-9.49, 7.59, 13.75], [-0.0, 5.7, 16.21], [-0.0, 3.8, 17.36], [1.9, 5.7, 17.36], [-9.49, 7.59, 18.52], [-0.0, 5.7, 20.98], [-0.0, 3.8, 22.14], [1.9, 5.7, 22.14], [-9.49, 7.59, 23.29], [0.16, 5.9, 26.22], [-0.14, 3.93, 27.15], [-9.23, 9.72, 27.21], [-9.43, 7.55, 28.37], [-0.0, 9.5, 6.54], [-0.01, 7.6, 7.7], [1.89, 9.5, 7.7], [1.89, 7.6, 8.85], [-0.0, 9.49, 11.44], [-0.0, 7.59, 12.59], [1.9, 9.49, 12.59], [1.9, 7.59, 13.75], [-0.0, 9.49, 16.21], [-0.0, 7.59, 17.36], [1.9, 9.49, 17.36], [1.9, 7.59, 18.52], [-0.0, 9.49, 20.98], [-0.0, 7.59, 22.14], [1.9, 9.49, 22.14], [1.9, 7.59, 23.29], [-0.27, 9.55, 25.84], [-0.24, 7.9, 27.2], [2.42, 9.18, 28.18], [-8.36, 10.89, 28.91], [-3.8, 1.9, 6.54], [-0.01, 11.4, 7.7], [-1.9, 1.9, 7.7], [1.89, 11.4, 8.85], [-3.8, 1.9, 11.44], [-0.0, 11.39, 12.59], [-1.9, 1.9, 12.59], [1.9, 11.39, 13.75], [-3.8, 1.9, 16.21], [-0.0, 11.39, 17.36], [-1.9, 1.9, 17.36], [1.9, 11.39, 18.52], [-3.8, 1.9, 20.98], [-0.0, 11.39, 22.14], [-1.9, 1.9, 22.14], [1.9, 11.39, 23.29], [-3.58, 1.76, 26.06], [0.2, 11.18, 27.3], [-1.88, 1.95, 27.48], [2.04, 11.47, 28.57], [-6.69, 14.0, 54.9], [-4.63, 8.22, 54.09], [0.07, 0.72, 53.87], [-6.08, 12.11, 53.6], [-2.28, 4.48, 53.4], [-7.89, 11.05, 52.28], [-1.42, 2.31, 52.69], [-3.12, 6.78, 52.88], [-4.3, 13.14, 52.22], [-9.74, 5.36, 52.22], [-6.06, 7.44, 52.36], [-0.43, 10.16, 51.34], [-3.94, 3.73, 51.76], [-7.33, 14.07, 52.05], [-0.69, 5.29, 51.72], [-4.69, 10.09, 52.58], [-1.42, 7.61, 50.93], [-3.21, 1.36, 50.96], [-9.0, 3.48, 50.69], [-7.04, 9.27, 50.8], [-3.01, 11.38, 50.98], [0.48, 3.26, 50.78], [2.17, 8.96, 50.95], [-5.15, 5.65, 50.77], [1.73, 10.96, 49.48], [-6.94, 4.48, 49.54], [-2.63, 9.38, 49.51], [-9.07, 8.28, 49.6], [-4.41, 12.85, 49.22], [-7.8, 11.21, 49.25], [-3.08, 6.25, 49.35], [-1.6, 2.69, 49.32], [-6.0, 7.52, 49.18], [-1.28, 12.4, 49.26], [0.43, 7.95, 49.23], [-10.05, 5.26, 49.1], [-8.03, 6.37, 48.11], [-0.43, 10.17, 48.11], [-0.7, 0.77, 47.83], [1.74, 6.29, 47.83], [-3.96, 8.18, 47.83], [-6.4, 2.66, 47.83], [-2.33, 4.47, 47.55], [-6.13, 12.07, 47.55], [-4.36, 3.3, 46.48], [-5.2, 9.91, 46.47], [-7.05, 14.23, 46.48], [-0.3, 5.65, 46.48], [-2.04, 9.27, 46.39], [1.18, 11.07, 46.4], [-7.27, 4.68, 46.4], [-8.78, 8.07, 46.4], [-8.13, 11.22, 46.08], [-3.42, 6.36, 46.08], [-4.12, 12.92, 46.08], [-1.23, 2.59, 46.08], [-8.98, 3.53, 44.84], [-7.08, 9.22, 44.85], [-1.38, 7.32, 44.84], [-3.28, 1.63, 44.85], [0.61, 3.79, 44.85], [-3.37, 10.85, 44.84], [-5.27, 5.15, 44.85], [2.51, 9.49, 44.84], [-6.02, 7.22, 43.61], [0.66, 8.28, 43.61], [-10.03, 5.52, 43.61], [-1.52, 12.06, 43.61], [-0.71, 5.37, 43.3], [-3.94, 3.57, 43.3], [-6.88, 13.76, 43.3], [-5.38, 10.38, 43.29], [1.6, 11.34, 43.21], [-8.95, 8.53, 43.22], [-7.1, 4.22, 43.22], [-2.46, 9.0, 43.21], [-0.43, 10.17, 42.14], [-8.03, 6.37, 42.14], [-4.5, 8.36, 41.86], [-5.86, 2.49, 41.86], [-0.16, 0.59, 41.86], [1.2, 6.46, 41.86], [-6.13, 12.07, 41.58], [-2.33, 4.47, 41.58], [-8.16, 10.9, 40.51], [-1.4, 2.32, 40.51], [-3.25, 6.63, 40.51], [-4.09, 13.24, 40.51], [-6.41, 7.27, 40.43], [0.32, 8.48, 40.43], [-9.64, 5.47, 40.43], [-1.18, 11.86, 40.43], [-4.33, 3.62, 40.11], [-7.22, 13.95, 40.11], [-0.32, 5.32, 40.11], [-5.03, 10.18, 40.11], [-1.38, 7.32, 38.88], [-3.28, 1.63, 38.88], [-8.97, 3.52, 38.87], [-7.08, 9.22, 38.88], [-3.19, 11.39, 38.88], [0.43, 3.26, 38.87], [2.33, 8.95, 38.88], [-5.09, 5.69, 38.88], [1.58, 11.02, 37.64], [-6.93, 4.49, 37.64], [-2.44, 9.32, 37.64], [-9.12, 8.26, 37.64], [-4.51, 12.97, 37.33], [-7.74, 11.17, 37.33], [-3.08, 6.17, 37.33], [-1.58, 2.78, 37.33], [-5.99, 7.54, 37.25], [-1.36, 12.33, 37.25], [0.5, 8.01, 37.25], [-10.06, 5.2, 37.24], [-8.03, 6.37, 36.17], [-0.43, 10.17, 36.17], [-0.7, 0.77, 35.89], [1.74, 6.29, 35.89], [-3.96, 8.18, 35.89], [-6.4, 2.66, 35.89], [-2.33, 4.47, 35.61], [-6.13, 12.07, 35.61], [-4.35, 3.31, 34.58], [-5.24, 9.91, 34.51], [-7.04, 14.23, 34.44], [-0.32, 5.64, 34.59], [-2.09, 9.27, 34.46], [1.23, 11.01, 34.48], [-7.3, 4.63, 34.47], [-8.77, 8.11, 34.46], [-8.15, 11.29, 34.17], [-3.45, 6.35, 34.23], [-4.13, 12.89, 34.15], [-1.23, 2.58, 34.21], [-8.94, 3.44, 32.94], [-7.07, 9.36, 32.77], [-1.5, 7.26, 32.93], [-3.23, 1.66, 32.9], [0.56, 3.78, 32.92], [-3.48, 10.79, 32.68], [-5.19, 5.18, 32.94], [2.55, 9.52, 32.88], [-6.22, 7.16, 31.83], [0.64, 8.29, 31.92], [-9.74, 5.53, 31.99], [-1.47, 12.01, 31.73], [-0.78, 5.33, 31.43], [-3.97, 3.56, 31.4], [-5.63, 10.82, 31.23], [1.62, 11.27, 31.39], [-9.03, 8.55, 31.27], [-7.12, 4.2, 31.4], [-2.37, 8.92, 31.26], [-0.43, 10.17, 30.4], [-8.0, 6.29, 30.39], [-5.81, 2.57, 30.06], [0.89, 6.53, 30.12], [0.62, 8.64, 28.79]], "relaxed_positions_A": [[-7.6, 5.7, 6.54], [-7.6, 3.8, 7.7], [-5.7, 5.7, 7.7], [-5.7, 3.8, 8.85], [-7.59, 5.7, 11.44], [-7.59, 3.8, 12.59], [-5.7, 5.7, 12.59], [-5.7, 3.8, 13.75], [-7.59, 5.7, 16.21], [-7.59, 3.8, 17.36], [-5.7, 5.7, 17.36], [-5.7, 3.8, 18.52], [-7.59, 5.7, 20.98], [-7.59, 3.8, 22.14], [-5.7, 5.7, 22.14], [-5.7, 3.8, 23.29], [-7.54, 5.64, 25.86], [-7.44, 3.57, 26.91], [-5.63, 5.47, 26.94], [-5.57, 3.54, 27.78], [-7.6, 9.5, 6.54], [-7.6, 7.6, 7.7], [-5.7, 9.5, 7.7], [-5.7, 7.6, 8.85], [-7.59, 9.49, 11.44], [-7.59, 7.59, 12.59], [-5.7, 9.49, 12.59], [-5.7, 7.59, 13.75], [-7.59, 9.49, 16.21], [-7.59, 7.59, 17.36], [-5.7, 9.49, 17.36], [-5.7, 7.59, 18.52], [-7.59, 9.49, 20.98], [-7.59, 7.59, 22.14], [-5.7, 9.49, 22.14], [-5.7, 7.59, 23.29], [-7.5, 9.35, 25.86], [-7.51, 7.47, 27.11], [-5.54, 9.35, 27.17], [-5.59, 7.45, 28.26], [-7.6, 13.29, 6.54], [-7.6, 11.4, 7.7], [-5.7, 13.29, 7.7], [-5.7, 11.4, 8.85], [-7.59, 13.29, 11.44], [-7.59, 11.39, 12.59], [-5.7, 13.29, 12.59], [-5.7, 11.39, 13.75], [-7.59, 13.29, 16.21], [-7.59, 11.39, 17.36], [-5.7, 13.29, 17.36], [-5.7, 11.39, 18.52], [-7.59, 13.29, 20.98], [-7.59, 11.39, 22.14], [-5.7, 13.29, 22.14], [-5.7, 11.39, 23.29], [-7.88, 13.18, 26.21], [-7.17, 11.25, 26.75], [-5.81, 13.47, 26.81], [-5.51, 11.36, 28.09], [-3.8, 5.7, 6.54], [-3.8, 3.8, 7.7], [-1.9, 5.7, 7.7], [-1.9, 3.8, 8.85], [-3.8, 5.7, 11.44], [-3.8, 3.8, 12.59], [-1.9, 5.7, 12.59], [-1.9, 3.8, 13.75], [-3.8, 5.7, 16.21], [-3.8, 3.8, 17.36], [-1.9, 5.7, 17.36], [-1.9, 3.8, 18.52], [-3.8, 5.7, 20.98], [-3.8, 3.8, 22.14], [-1.9, 5.7, 22.14], [-1.9, 3.8, 23.29], [-3.7, 5.62, 25.77], [-3.66, 3.78, 27.0], [-1.84, 5.74, 27.08], [-1.8, 3.88, 28.18], [-3.8, 9.5, 6.54], [-3.8, 7.6, 7.7], [-1.9, 9.5, 7.7], [-1.9, 7.6, 8.85], [-3.8, 9.49, 11.44], [-3.8, 7.59, 12.59], [-1.9, 9.49, 12.59], [-1.9, 7.59, 13.75], [-3.8, 9.49, 16.21], [-3.8, 7.59, 17.36], [-1.9, 9.49, 17.36], [-1.9, 7.59, 18.52], [-3.8, 9.49, 20.98], [-3.8, 7.59, 22.14], [-1.9, 9.49, 22.14], [-1.9, 7.59, 23.29], [-3.9, 9.47, 25.74], [-3.75, 7.51, 26.77], [-2.08, 9.69, 26.92], [-2.12, 7.6, 28.14], [-3.8, 13.29, 6.54], [-3.8, 11.4, 7.7], [-5.7, 1.9, 7.7], [-1.9, 11.4, 8.85], [-3.8, 13.29, 11.44], [-3.8, 11.39, 12.59], [-1.9, 13.29, 12.59], [-1.9, 11.39, 13.75], [-3.8, 13.29, 16.21], [-3.8, 11.39, 17.36], [-1.9, 13.29, 17.36], [-1.9, 11.39, 18.52], [-3.8, 13.29, 20.98], [-3.8, 11.39, 22.14], [-1.9, 13.29, 22.14], [-1.9, 11.39, 23.29], [-4.11, 13.3, 25.56], [-4.0, 11.5, 26.62], [-1.53, 12.99, 27.03], [-2.29, 11.39, 28.33], [-0.0, 1.9, 6.54], [-0.01, 0.0, 7.7], [-9.5, 5.7, 7.7], [-9.5, 3.8, 8.85], [0.0, 1.9, 11.44], [0.0, 0.0, 12.59], [-9.49, 5.7, 12.59], [-9.49, 3.8, 13.75], [0.0, 1.9, 16.21], [0.0, 0.0, 17.36], [-9.49, 5.7, 17.36], [-9.49, 3.8, 18.52], [0.0, 1.9, 20.98], [0.0, 0.0, 22.14], [-9.49, 5.7, 22.14], [-9.49, 3.8, 23.29], [0.01, 1.83, 25.93], [-0.08, 0.02, 27.27], [-9.42, 5.51, 26.99], [-9.43, 3.68, 28.2], [-0.0, 5.7, 6.54], [-0.01, 3.8, 7.7], [1.89, 5.7, 7.7], [-9.5, 7.6, 8.85], [0.0, 5.7, 11.44], [0.0, 3.8, 12.59], [1.9, 5.7, 12.59], [-9.49, 7.59, 13.75], [0.0, 5.7, 16.21], [0.0, 3.8, 17.36], [1.9, 5.7, 17.36], [-9.49, 7.59, 18.52], [0.0, 5.7, 20.98], [0.0, 3.8, 22.14], [1.9, 5.7, 22.14], [-9.49, 7.59, 23.29], [0.16, 5.81, 26.02], [-0.17, 3.78, 26.81], [-9.29, 9.6, 27.07], [-9.41, 7.39, 28.3], [-0.0, 9.5, 6.54], [-0.01, 7.6, 7.7], [1.89, 9.5, 7.7], [1.89, 7.6, 8.85], [0.0, 9.49, 11.44], [0.0, 7.59, 12.59], [1.9, 9.49, 12.59], [1.9, 7.59, 13.75], [0.0, 9.49, 16.21], [0.0, 7.59, 17.36], [1.9, 9.49, 17.36], [1.9, 7.59, 18.52], [0.0, 9.49, 20.98], [0.0, 7.59, 22.14], [1.9, 9.49, 22.14], [1.9, 7.59, 23.29], [-0.28, 9.5, 25.78], [-0.19, 7.87, 27.11], [2.51, 8.99, 28.13], [-8.41, 10.73, 28.73], [-3.8, 1.9, 6.54], [-0.01, 11.4, 7.7], [-1.9, 1.9, 7.7], [1.89, 11.4, 8.85], [-3.8, 1.9, 11.44], [0.0, 11.39, 12.59], [-1.9, 1.9, 12.59], [1.9, 11.39, 13.75], [-3.8, 1.9, 16.21], [0.0, 11.39, 17.36], [-1.9, 1.9, 17.36], [1.9, 11.39, 18.52], [-3.8, 1.9, 20.98], [0.0, 11.39, 22.14], [-1.9, 1.9, 22.14], [1.9, 11.39, 23.29], [-3.54, 1.57, 25.95], [0.59, 10.96, 27.06], [-1.9, 1.89, 27.31], [2.06, 11.52, 28.48], [-6.72, 14.24, 54.97], [-4.67, 8.47, 54.15], [0.04, 0.97, 53.93], [-6.11, 12.36, 53.67], [-2.32, 4.73, 53.46], [-7.93, 11.3, 52.35], [-1.46, 2.56, 52.76], [-3.15, 7.02, 52.94], [-4.34, 13.38, 52.28], [-9.78, 5.61, 52.29], [-6.1, 7.69, 52.42], [-0.47, 10.41, 51.4], [-3.98, 3.97, 51.82], [-7.37, 14.31, 52.12], [-0.73, 5.53, 51.78], [-4.72, 10.34, 52.64], [-1.45, 7.86, 51.0], [-3.24, 1.61, 51.02], [-9.04, 3.72, 50.76], [-7.07, 9.52, 50.87], [-3.05, 11.62, 51.05], [0.44, 3.5, 50.85], [2.13, 9.21, 51.01], [-5.19, 5.9, 50.83], [1.69, 11.21, 49.55], [-6.98, 4.72, 49.61], [-2.66, 9.62, 49.57], [-9.11, 8.53, 49.67], [-4.45, 13.09, 49.28], [-7.84, 11.46, 49.31], [-3.12, 6.5, 49.41], [-1.64, 2.94, 49.38], [-6.04, 7.76, 49.24], [-1.32, 12.65, 49.33], [0.4, 8.2, 49.3], [-10.08, 5.5, 49.17], [-8.06, 6.62, 48.18], [-0.47, 10.42, 48.18], [-0.74, 1.01, 47.9], [1.7, 6.53, 47.89], [-3.99, 8.43, 47.9], [-6.43, 2.91, 47.89], [-2.37, 4.72, 47.61], [-6.16, 12.31, 47.61], [-4.4, 3.55, 46.54], [-5.23, 10.16, 46.54], [-7.09, 14.47, 46.54], [-0.33, 5.89, 46.54], [-2.08, 9.51, 46.46], [1.15, 11.32, 46.46], [-7.31, 4.92, 46.46], [-8.81, 8.31, 46.46], [-8.17, 11.46, 46.15], [-3.46, 6.6, 46.15], [-4.16, 13.16, 46.14], [-1.27, 2.83, 46.15], [-9.01, 3.77, 44.91], [-7.11, 9.47, 44.91], [-1.42, 7.57, 44.91], [-3.32, 1.87, 44.91], [0.57, 4.04, 44.91], [-3.4, 11.1, 44.91], [-5.3, 5.4, 44.91], [2.47, 9.74, 44.91], [-6.05, 7.47, 43.68], [0.63, 8.53, 43.67], [-10.07, 5.77, 43.67], [-1.56, 12.3, 43.67], [-0.75, 5.62, 43.36], [-3.98, 3.82, 43.36], [-6.91, 14.01, 43.36], [-5.41, 10.62, 43.36], [1.57, 11.59, 43.28], [-8.99, 8.77, 43.28], [-7.13, 4.46, 43.28], [-2.5, 9.24, 43.28], [-0.47, 10.41, 42.21], [-8.06, 6.62, 42.21], [-4.53, 8.6, 41.93], [-5.89, 2.73, 41.93], [-0.2, 0.83, 41.93], [1.16, 6.71, 41.92], [-6.16, 12.31, 41.64], [-2.36, 4.72, 41.64], [-8.2, 11.14, 40.57], [-1.44, 2.56, 40.57], [-3.29, 6.88, 40.57], [-4.13, 13.48, 40.57], [-6.45, 7.52, 40.49], [0.29, 8.72, 40.49], [-9.67, 5.72, 40.49], [-1.22, 12.11, 40.49], [-4.37, 3.87, 40.18], [-7.26, 14.2, 40.18], [-0.36, 5.57, 40.17], [-5.07, 10.43, 40.18], [-1.42, 7.57, 38.94], [-3.32, 1.87, 38.94], [-9.01, 3.77, 38.94], [-7.11, 9.47, 38.94], [-3.23, 11.63, 38.94], [0.39, 3.5, 38.94], [2.29, 9.2, 38.94], [-5.13, 5.94, 38.94], [1.54, 11.27, 37.71], [-6.97, 4.73, 37.7], [-2.47, 9.57, 37.71], [-9.15, 8.5, 37.7], [-4.55, 13.21, 37.39], [-7.78, 11.41, 37.39], [-3.12, 6.41, 37.39], [-1.61, 3.03, 37.39], [-6.03, 7.79, 37.31], [-1.39, 12.57, 37.31], [0.46, 8.26, 37.31], [-10.09, 5.45, 37.31], [-8.06, 6.62, 36.24], [-0.47, 10.42, 36.24], [-0.74, 1.01, 35.96], [1.7, 6.53, 35.96], [-3.99, 8.43, 35.96], [-6.43, 2.91, 35.95], [-2.37, 4.72, 35.68], [-6.16, 12.31, 35.67], [-4.39, 3.52, 34.6], [-5.22, 10.19, 34.58], [-7.09, 14.47, 34.45], [-0.35, 5.89, 34.64], [-2.1, 9.52, 34.48], [1.17, 11.26, 34.52], [-7.32, 4.91, 34.51], [-8.76, 8.35, 34.53], [-8.16, 11.51, 34.19], [-3.5, 6.59, 34.27], [-4.16, 13.17, 34.19], [-1.27, 2.81, 34.25], [-8.96, 3.75, 32.96], [-7.08, 9.54, 32.94], [-1.54, 7.47, 32.95], [-3.24, 1.86, 32.87], [0.55, 4.02, 33.01], [-3.39, 11.13, 32.91], [-5.23, 5.4, 32.96], [2.43, 9.73, 32.96], [-5.93, 7.53, 31.71], [0.56, 8.46, 31.88], [-9.73, 5.85, 32.02], [-1.5, 12.19, 31.64], [-0.78, 5.54, 31.5], [-4.03, 3.78, 31.46], [-5.28, 10.42, 31.28], [1.5, 11.38, 31.37], [-8.97, 8.84, 31.4], [-7.15, 4.49, 31.37], [-2.67, 9.04, 31.22], [-0.54, 10.26, 30.29], [-7.94, 6.68, 30.42], [-5.83, 2.84, 30.07], [0.86, 6.63, 30.11], [0.65, 8.75, 28.67]], "largest_force_eV_per_A": 0.048}, "notes_on_the_results": {"warnings": ["r²SCAN all but closes SnO's gap, so its edges are less sure.", "Mg₃P₂'s bare levels, and so the dipole, are those of its partly filled plane, and may be far from a real surface's. So may the line-up, where the crystals hardly bond.", "The joined cell has rearranged, moving an atom of O in SnO by 1.5 Å, and another search could end elsewhere.", "Alone, the slab of Mg₃P₂ has rearranged, moving an atom of Mg by 2.1 Å. Its bare levels are that slab's, and the work is measured against it."]}, "run_times": ["structure search with the learned potential PET-MAD and D3 (360 atoms): 1,381 s on 16 vCPUs (AMD EPYC).", "r²SCAN+rVV10 potentials and edges of a bulk crystal in our DFT code, 2 runs (4 to 40 atoms): 7 to 16 s each on 16 vCPUs (Intel Xeon).", "HSE06 band edges of a bulk crystal in our DFT code, 2 runs (4 to 40 atoms): 8 to 53 s each on 16 vCPUs (AMD EPYC, Intel Xeon).", "r²SCAN+rVV10 relaxation of a slab in our DFT code, 2 runs (360 atoms): 1,352 to 2,465 s each on 60 vCPUs (Intel Xeon).", "r²SCAN+rVV10 single point of a slab in our DFT code, 2 runs (360 atoms): 384 to 388 s each on 60 vCPUs (Intel Xeon).", "r²SCAN+rVV10 relaxation of a slab in our DFT code, 3 runs (160 to 200 atoms): 243 to 490 s each on 16 vCPUs (Intel Xeon).", "r²SCAN+rVV10 single point of a slab in our DFT code, 3 runs (160 to 200 atoms): 81 to 287 s each on 16 vCPUs (AMD EPYC, Intel Xeon)."]}